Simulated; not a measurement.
{"property": "ideal shear strength", "host": "LaAlO3", "host_structure": "rhombohedral perovskite", "load": "shear on (0 1 -1 -1) along [1 0 -1 1]", "series": ["Ideal strengths of rhombohedral perovskite LaAlO3", "The ideal strength of rhombohedral perovskite crystals in shear on (0 1 -1 -1) along [1 0 -1 1]"], "definition": "The crystal's (0 1 -1 -1) planes, whose normal is z, are sheared evenly towards [1 0 -1 1], which is x, with its atoms and the other five stresses relaxed. The ideal strength is the first peak of the true stress against the engineering strain, along a path that keeps the cell's periodicity and the symmetry that the load leaves. It is an upper bound for a crystal with no defects, and real ones usually fail far below it.", "method": "r²SCAN, PBEsol and RPBE each relaxed the crystal and followed its own path, in VASP 6.6.1 (a patched build), in a cell of 10 atoms with 216 k-points and Gaussian smearing of 0.07 eV. All values are from plane waves to 600 eV and the PAW datasets La_GW, Al and O_GW_new. Stresses were corrected for the basis's Pulay stress. An optimiser of ours relaxed whatever the load's symmetry leaves free, until what was left should change the stress by about 1% or 0.02 GPa, though a point, even the peak, can be some 6% high where the crystal is about to give way. The highest point was then nudged, within that symmetry, and relaxed again more tightly. A fall of under 2% or 0.03 GPa isn't counted as a peak. The peak is the highest calculated point, so its strain can be off by half a step, and its stress can be about 2% low. HSE06 is a single point at r²SCAN's peak, on 27 k-points. Its stress is the slope of its energy along that path, with r²SCAN's change to the finer mesh added, so it only estimates its own peak. The runs had no spin. r²SCAN's path was tested near its highest stress, and further back if it was unstable there. The test took the phonons by finite displacements (Phonopy), at the 2 wavevectors of a supercell of 20 atoms with 31 k-points, and long waves in every direction from the elastic constants under that stress. It misses instabilities at other wavevectors, and any that has healed by that strain. Wavevectors are in the conventional cell's reciprocal vectors. A long wave's stiffness isn't given where a phonon at Γ is imaginary. Gaps are those on the k-mesh. There is no spin–orbit coupling, zero-point motion or temperature.", "known_errors": "On the cases calculated so far, the main method missed its check against published measurements, most of them taken from abstracts or at second hand: a crystal's lowest limit in shear differed from the stress at an indenter's first pop-in by 38% (1.9 GPa) at the median of 22 crystals, and was the higher in 12, and the order was right in 83% of the pairs whose measurements differ by over 30%. In a sample of cases, a finer k-mesh with less smearing moved most peaks by under 1%, but several metals' by up to 7%. Where a curve pauses, the mesh can also decide whether that pause counts as the first peak, and so change the value severalfold. Single points in a second code, our DFT code, on the same structures gave most peak stresses within 2%, and all over 1 GPa within 6%. Where PBEsol's peak was estimated in the same way as HSE06's, as a test, it missed that functional's own by 1% at the median, but by over 10% in a few cases.", "doubts": ["Some of these results are doubtful; see the notes after them."], "peak_stress_GPa": {"r2SCAN": 23.8, "PBEsol": 22.9, "RPBE": 17.8, "HSE06": 23.3}, "agreement": "The methods span 6 GPa, or 27% of their mean size.", "strain_at_the_peak_percent": {"r2SCAN": 28.0, "PBEsol": 28.0, "RPBE": 28.0}, "how_the_path_ends": {"r2SCAN, PBEsol and RPBE": "The stress passes through a smooth peak."}, "earlier_instability": "In r²SCAN the path becomes unstable at about 15.5% strain and 16.8 GPa, which is 70% of its highest stress, by a soft phonon at Γ. Beyond that the crystal would leave this path. It may fail there, or turn into a less symmetric form that carries more, which wasn't followed.", "peak_stress_over_modulus_under_this_load_r2SCAN": 0.646, "unstrained_crystal": {"space_group": "R-3c (167)", "conventional_cell_to_which_the_indices_refer": {"r2SCAN": {"a_ang": 5.365, "c_ang": 13.103, "gamma": 120.0}, "PBEsol": {"a_ang": 5.354, "c_ang": 13.047, "gamma": 120.0}, "RPBE": {"a_ang": 5.456, "c_ang": 13.295, "gamma": 120.0}}, "modulus_under_this_load_from_the_elastic_constants_r2SCAN_GPa": 37, "the_same_from_a_parabola_through_the_path's_first_three_points_r2SCAN_GPa": 92, "structure_r2SCAN": {"cell_ang": [[5.354, 0.0, 0.0], [2.667, -4.643, 0.0], [2.667, -1.544, -4.379]], "atoms_ang": ["La 2.672 -1.547 -1.095", "La 8.016 -4.640 -3.284", "Al 0.000 0.000 0.000", "Al 5.344 -3.093 -2.190", "O 6.763 -3.730 -1.095", "O 5.339 -4.733 -3.154", "O 6.602 -2.365 -3.415", "O 3.925 -2.457 -3.284", "O 5.349 -1.454 -1.225", "O 4.085 -3.822 -0.964"]}}, "path_r2SCAN": {"columns": ["strain_percent", "stress_GPa", "energy_meV_per_atom", "volume_change_percent", "strain_along_z_percent", "the_Al–O_bond_that_stretches_most_ang", "gap_eV"], "rows": ["0.0 | 0.0 | 0.0 | 0.0 | 0.0 | 1.902 | 4.39", "1.4 | 1.39 | 0.6 | 0.0 | 0.0 | 1.912 | 4.12", "2.4 | 2.59 | 2.0 | 0.0 | 0.0 | 1.921 | 4.0", "3.5 | 3.8 | 4.3 | 0.1 | 0.1 | 1.932 | 3.94", "5.2 | 5.82 | 10.0 | 0.2 | 0.1 | 1.948 | 3.79", "7.0 | 7.81 | 18.1 | 0.3 | 0.2 | 1.966 | 3.69", "10.5 | 11.7 | 41.3 | 0.8 | 0.5 | 2.003 | 3.5", "14.0 | 15.4 | 73.3 | 1.2 | 0.8 | 2.043 | 3.32", "17.5 | 18.6 | 113.4 | 1.9 | 1.3 | 2.093 | 3.22", "21.0 | 21.4 | 160.4 | 2.8 | 1.9 | 2.149 | 3.16", "24.5 | 23.2 | 211.8 | 4.0 | 2.6 | 2.226 | 3.16", "28.0 | 23.8 | 265.2 | 5.5 | 3.5 | 2.354 | 3.19", "31.5 | 22.9 | 318.3 | 7.3 | 4.6 | 2.518 | 3.19"]}, "tests_of_stability_r2SCAN": {"columns": ["strain_percent", "lowest_phonon", "stiffness_of_the_softest_long_wave_GPa"], "rows": ["14.0 | 2.69 THz at Γ | 72.6", "17.5 | 3.15i THz at Γ | –", "21.0 | 5.95i THz at Γ | –", "24.5 | 7.54i THz at Γ | –"]}, "path_PBEsol_strain_percent_and_stress_GPa": "0.0 0.0; 1.4 1.22; 1.92 1.78; 2.4 2.38; 3.5 3.57; 5.2 5.52; 7.0 7.46; 10.5 11.3; 14.0 14.8; 17.5 18.0; 21.0 20.6; 24.5 22.3; 28.0 22.9; 31.5 22.2", "path_RPBE_strain_percent_and_stress_GPa": "0.0 0.0; 1.4 1.17; 2.4 2.13; 3.5 3.12; 7.0 6.39; 10.5 9.59; 14.0 12.5; 17.5 14.7; 21.0 16.6; 24.5 17.4; 28.0 17.8; 29.8 17.4; 31.5 16.9", "at_the_highest_stress_r2SCAN": {"space_group": "P-1 (2)", "stresses_xx_yy_zz_yz_xz_xy_GPa_tension_positive": [0.01, -0.03, -0.04, -0.01, 23.8, 0.01], "bonds_in_the_cell_with_their_lengths_unstrained_and_here_ang": ["2 Al–O: 1.90 to 2.35", "2 Al–O: 1.90 to 2.14", "2 La–O: 2.68 to 2.99", "2 La–O: 2.68 to 2.84", "2 La–O: 2.52 to 2.58", "2 Al–O: 1.90 to 1.94", "2 La–O: 2.52 to 2.57", "4 more sets", "2 La–O: 2.52 to 2.39", "4 Al–O: 1.90 to 1.78", "2 La–O: 2.68 to 2.50"], "structure": {"cell_ang": [[5.482, 0.0, 0.0], [3.046, -4.622, 0.0], [1.609, -1.335, -4.533]], "atoms_ang": ["La 2.566 -1.410 -1.114", "La 7.570 -4.547 -3.419", "Al 0.000 0.000 0.000", "Al 5.068 -2.978 -2.266", "O 7.034 -3.577 -1.118", "O 4.912 -4.620 -3.146", "O 5.761 -2.177 -3.696", "O 3.103 -2.380 -3.415", "O 5.225 -1.337 -1.387", "O 4.375 -3.779 -0.837"]}}, "gaps_there_on_HSE06's_mesh_eV": {"HSE06": 4.27, "r2SCAN": 3.22}, "notes_on_the_results": {"doubts": ["A soft mode at Γ (0.84 THz) probably makes this crystal much more compliant over its first few tenths of a per cent of strain. So the modulus from the elastic constants is under half the path's slope, and the peak's ratio to it is unusually high."]}, "run_times": ["r²SCAN relaxation of the crystal, in VASP (10 atoms): 244 s on 32 vCPUs (Intel Xeon).", "r²SCAN relaxations along the path, in VASP, 6 runs (10 atoms): 421 to 2,225 s each on 32 vCPUs (AMD EPYC, Intel Xeon).", "HSE06 single point at the peak, in VASP (10 atoms): 1,461 s on 32 vCPUs (AMD EPYC).", "r²SCAN single point at the peak, in VASP (10 atoms): 62 s on 32 vCPUs (AMD EPYC).", "r²SCAN phonons and stiffness of the unstrained crystal, in VASP (20 atoms): 1,487 s on 32 vCPUs (Intel Xeon).", "r²SCAN phonons and stiffness of the strained crystal, in VASP, 4 runs (20 atoms): 3,594 to 4,143 s each on 32 vCPUs (Intel Xeon).", "PBEsol relaxation of the crystal, in VASP (10 atoms): 112 s on 32 vCPUs (AMD EPYC).", "PBEsol relaxations along the path, in VASP, 3 runs (10 atoms): 1,269 to 1,304 s each on 32 vCPUs (AMD EPYC).", "RPBE relaxation of the crystal, in VASP (10 atoms): 162 s on 32 vCPUs (AMD EPYC).", "RPBE relaxations along the path, in VASP, 3 runs (10 atoms): 245 to 1,345 s each on 32 vCPUs (AMD EPYC, Intel Xeon)."]}